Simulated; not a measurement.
{"subject": "Diffusion of O as an interstitial along the coincidence interface of Si-terminated CoSi2(111) with Si-terminated 3C-SiC(111)", "series": ["Interstitials diffusing along the coincidence interface of Si-terminated CoSi2(111) with Si-terminated 3C-SiC(111), in which the moving element changes", "Diffusion of O as an interstitial along interfaces of CoSi2 (fluorite), in which the liner or cap changes"], "method": "Plane-wave PAW r²SCAN, at a cutoff of 540 eV, with no spin–orbit coupling, zero-point energy, tunnelling or entropy. The periodic cell has 212 sites and one defect, 11.3 Å from its images. Its size is fixed, as are the atoms at its second interface, 12.5 Å away through the CoSi2 and 10.1 Å on the other side. The perfect crystal's cell has 96 sites, and meshes that are about as dense. A learned potential proposed the defect's forms and the hops between them, some of several atoms at once, from 4.5 Å into the CoSi2, where heights are negative, to 1.0 Å beyond the interface. The guest wasn't tried on the sites of the SiC or inside that, where it may lie lower. An optimiser of ours then relaxed on r²SCAN's forces the forms that might be lowest, and the forms and saddles of the lowest routes, aiming at 0.03 eV/Å, on 4 k-points and with a Gaussian smearing of 0.25 eV. Those runs had no spin. Hops in which atoms pass from site to site in a ring round the cell, or that take an antisite about half its width from the rest of the defect, were left out. Each relaxed hop was traced from end to end, in steps that move no atom by more than about 1 Å, so a short one may have no points but its ends and its top. No frequencies were calculated. Each energy is a single point on 25 k-points, with a search for lower electronic states, extrapolated from a smearing of 0.15 eV. There the program solves a few k-points and interpolates to the rest, and the search's trials take a coarser mesh. The other methods are such single points on r²SCAN's deciding structures, on 25 k-points, scaled to their own volume of CoSi2: PBEsol (510 eV, lengths × 0.9993) and RPBE (510 eV, lengths × 1.0144). Lengths, charges and moments are r²SCAN's. A route is a chain of hops that carries O on without end, at least partly along the named direction, and its migration barrier is its highest point over that defect's lowest form. Each migration barrier counts from the lowest state in its own cell, so where the interface binds the mover it can have a higher one than the crystal and still carry more.", "known_errors": "In random cases without a gap, a second search, twice as hard and on another potential, changed the easiest direction's value by 0.03 eV on average (2% of the mean value), and by over 0.1 eV in 4 of 32, and the other direction's by 0.02 eV on average (1% of the mean value), and by over 0.1 eV in 3 of 32. In tests, mostly of metals' grain boundaries, a new search in a cell of about twice the area changed the easiest direction's value by 0.15 eV on average (8% of the mean value), and by over 0.1 eV in 7 of 12, and the other direction's by 0.13 eV on average (6% of the mean value), and by over 0.1 eV in 3 of 11. One ordered boundary or interface at 0 K isn't a real one, which is more disordered and has many routes. ", "lab_check": "This sort missed its lab check, of activation energies along wires' interfaces. Differences between liners or caps were off by 0.39 eV, or 128% of their measured size. Real liners and caps are often amorphous, and ours are crystals.", "clean_interface": {"method": "r²SCAN", "surface_cells_of_wire_and_partner": [9, 13], "angle_between_their_shortest_lattice_vectors_deg": 13.9, "wire_strain_percent": 0, "partner_principal_strains_percent": [1.5, 1.5], "wire_thickness_A": 12.5, "partner_thickness_A": 10.2, "wire_atoms_in_a_full_layer": 27, "wire_atoms_added_at_the_interface": 0, "wires_outer_layers": [{"atoms": 27, "spacing_from_the_partners_first_layer_A": 2.81}], "pairs_across_the_interface": {"Co-C": {"shortest_A": 3.48}, "Co-Si": {"shortest_A": 2.53, "within_2.84_A": {"pairs_per_nm2": 5.4, "mean_A": 2.58}}, "Si-C": {"shortest_A": 2.94}, "Si-Si": {"shortest_A": 2.36, "within_2.66_A": {"pairs_per_nm2": 8.2, "mean_A": 2.46}}}, "a_layer_of_the_wire": "It has 3 planes, over which its values are means. The outermost plane is 2.18 Å from the partner's first layer.", "work_of_separation_J_m2": 2.98, "work_of_parting_one_layer_within_the_wire_J_m2": 3.09, "found_by": "learned potentials' searches over translations and the number of the wire's formula units, with the lowest forms relaxed in r²SCAN. The orientation and termination were chosen, and the interface was kept sharp."}, "doubts": ["Some of these results are doubtful; see the notes after them."], "in_the_perfect_crystal": [{"defect": "O as an interstitial", "searched": {"PET-MAD": {"starts": 23, "forms": 3, "paths": 81}, "r²SCAN": {"forms": 1, "paths": 3, "further_tops_looked_at": 1}}, "forms": [{"form": "A", "O": {"neighbours_A": {"Si": [1.65, 1.65], "Co": [1.97, 1.98]}, "next_atom_beyond_those_A": 3.02, "Voronoi_volume_A3": 10.4, "Bader_charge_e": -1.7}, "over_the_lowest_form_eV": {"r²SCAN": 0.0}}], "main_hops": [{"hop": 1, "between_forms": ["A", "A"], "atoms_that_move_A": [["O", 1.88]], "O_at_the_top": {"neighbours_A": {"Si": [1.68, 2.01, 2.02], "Co": [1.84]}, "next_atom_beyond_those_A": 2.68, "Voronoi_volume_A3": 10.2, "Bader_charge_e": -1.59}, "top_over_its_two_ends_eV": {"r²SCAN": [1.15, 1.15]}, "top_over_the_lowest_form_eV": {"r²SCAN": 1.15}}], "lowest_route_in_any_direction": {"hops_in_a_repeat": 2, "repeat_A": 3.76, "highest_hop": 1, "migration_barrier_eV": {"r²SCAN": 1.15, "PBEsol": 0.89, "RPBE": 0.88}}}], "at_the_interface": [{"defect": "O as an interstitial", "searched": {"PET-MAD": {"starts": 148, "forms": 72, "paths": 500}, "r²SCAN": {"forms": 15, "paths": 13, "further_tops_looked_at": 26}}, "forms": [{"form": "A", "O": {"height_A": -0.26, "neighbours_A": {"Si": [1.66, 1.7], "Co": [1.98]}, "next_atom_beyond_those_A": 2.59, "Voronoi_volume_A3": 11.6, "Bader_charge_e": -1.66}, "atoms_between_sites": ["O", "Si"], "host_atoms_well_off_their_sites": 1, "over_the_lowest_form_eV": {"r²SCAN": 0.0}}, {"form": "B", "O": {"height_A": -0.2, "neighbours_A": {"Si": [1.63, 1.66], "Co": [2.01]}, "next_atom_beyond_those_A": 2.6, "Voronoi_volume_A3": 11.6, "Bader_charge_e": -1.66}, "over_the_lowest_form_eV": {"r²SCAN": 0.16}}, {"form": "C", "O": {"height_A": -0.15, "neighbours_A": {"Si": [1.68, 1.69], "Co": [1.93]}, "next_atom_beyond_those_A": 2.51, "Voronoi_volume_A3": 10.4, "Bader_charge_e": -1.65}, "over_the_lowest_form_eV": {"r²SCAN": 0.42}}, {"form": "D", "O": {"height_A": -0.25, "neighbours_A": {"Si": [1.62, 1.67], "Co": [1.92]}, "next_atom_beyond_those_A": 2.61, "Voronoi_volume_A3": 11.6, "Bader_charge_e": -1.66}, "over_the_lowest_form_eV": {"r²SCAN": 0.48}}, {"form": "E", "O": {"height_A": -0.17, "neighbours_A": {"Si": [1.65, 1.67], "Co": [2.03]}, "next_atom_beyond_those_A": 2.54, "Voronoi_volume_A3": 10.9, "Bader_charge_e": -1.66, "moment_muB": 0.01}, "atoms_between_sites": ["Co", "Co", "O", "Si"], "host_atoms_well_off_their_sites": 1, "over_the_lowest_form_eV": {"r²SCAN": 0.99}}, {"form": "F", "O": {"height_A": -0.2, "neighbours_A": {"Si": [1.65, 1.73, 1.96]}, "next_atom_beyond_those_A": 2.59, "Voronoi_volume_A3": 11.2, "Bader_charge_e": -1.74}, "atoms_between_sites": ["Co", "Co", "O", "Si"], "host_atoms_well_off_their_sites": 3, "over_the_lowest_form_eV": {"r²SCAN": 1.17}}], "main_hops": [{"hop": 1, "between_forms": ["B", "C"], "atoms_that_move_A": [["O", 2.44]], "O_at_the_top": {"height_A": -0.04, "neighbours_A": {"Si": [1.7, 1.88], "Co": [1.96]}, "next_atom_beyond_those_A": 2.17, "Voronoi_volume_A3": 10.2, "Bader_charge_e": -1.63}, "top_over_its_two_ends_eV": {"r²SCAN": [1.13, 0.87]}, "top_over_the_lowest_form_eV": {"r²SCAN": 1.29}}, {"hop": 2, "between_forms": ["F", "B"], "atoms_that_move_A": [["O", 2.75], ["Co", 1.11], ["Si", 0.89], ["Co", 0.83]], "O_at_the_top": {"height_A": -0.08, "neighbours_A": {"Si": [1.69, 1.77]}, "next_atom_beyond_those_A": 2.23, "Voronoi_volume_A3": 11.0, "Bader_charge_e": -1.65}, "top_over_its_two_ends_eV": {"r²SCAN": [0.79, 1.79]}, "top_over_the_lowest_form_eV": {"r²SCAN": 1.96}}, {"hop": 3, "between_forms": ["D", "E"], "atoms_that_move_A": [["O", 2.51]], "O_at_the_top": {"height_A": -0.1, "neighbours_A": {"Si": [1.67, 1.78], "Co": [1.93]}, "next_atom_beyond_those_A": 2.19, "Voronoi_volume_A3": 9.8, "Bader_charge_e": -1.67}, "top": "A saddle that converged only to 0.24 eV/Å.", "top_over_its_two_ends_eV": {"r²SCAN": [1.51, 1.0]}, "top_over_the_lowest_form_eV": {"r²SCAN": 1.99}}, {"hop": 4, "between_forms": ["D", "E"], "atoms_that_move_A": [["O", 2.36]], "O_at_the_top": {"height_A": 0.02, "neighbours_A": {"Si": [1.66, 1.78]}, "next_atom_beyond_those_A": 2.11, "Voronoi_volume_A3": 11.7, "Bader_charge_e": -1.7}, "top_over_its_two_ends_eV": {"r²SCAN": [1.99, 1.48]}, "top_over_the_lowest_form_eV": {"r²SCAN": 2.47}}], "lowest_route_along_[-101]": {"highest_hop": 4, "migration_barrier_eV": {"r²SCAN": 2.47, "PBEsol": 2.25, "RPBE": 2.13}}, "lowest_route_along_[1-21]": {"highest_hop": 4, "migration_barrier_eV": {"r²SCAN": 2.47, "PBEsol": 2.25, "RPBE": 2.13}}}], "result": {"in the perfect crystal": {"migration_barrier_eV": {"r²SCAN": 1.15, "PBEsol": 0.89, "RPBE": 0.88}}, "along [-101]": {"migration_barrier_eV": {"r²SCAN": 2.47, "PBEsol": 2.25, "RPBE": 2.13}}, "along [1-21]": {"migration_barrier_eV": {"r²SCAN": 2.47, "PBEsol": 2.25, "RPBE": 2.13}}, "segregation_energy_eV_negative_if_bound": {"r²SCAN": -2.08, "PBEsol": -1.84, "RPBE": -1.96}, "easiest_top_over_the_lowest_state_in_the_perfect_crystal_eV": {"r²SCAN": 0.39, "PBEsol": 0.41, "RPBE": 0.17}, "easiest_direction_less_the_perfect_crystal_eV": {"r²SCAN": 1.32, "PBEsol": 1.36, "RPBE": 1.25}, "agreement": "The methods agree on the sign. In r²SCAN, PBEsol and RPBE the migration barrier is higher along the interface. They span 0.11 eV, or 8% of the largest.", "with_the_segregation_energy_counted": {"about": "That difference plus the segregation energy is the change in the activation energy of the flux that this defect carries, while it's dilute and in equilibrium with the perfect crystal. A strongly bound one soon fills its sites, and then gains less. Another defect may carry more.", "easiest_direction_less_the_perfect_crystal_eV": {"r²SCAN": -0.76, "PBEsol": -0.48, "RPBE": -0.72}, "agreement": "The methods agree on the sign. In r²SCAN, PBEsol and RPBE that flux has a lower activation energy along the interface. They span 0.28 eV, or 37% of the largest."}, "log10_rates": {"about": "The common logarithm of (kT/h) exp(−E/kT), per second, with that migration barrier as E. The prefactor is assumed, and entropies and correlation are left out, so it may be off by a few powers of ten. It's for a defect that is already there.", "at_100_C": {"easiest direction": {"r²SCAN": -20.5, "PBEsol": -17.5, "RPBE": -15.9, "spread": 4.6}, "perfect crystal": {"r²SCAN": -2.6, "PBEsol": 0.9, "RPBE": 1.0, "spread": 3.6}}, "at_400_C": {"easiest direction": {"r²SCAN": -5.3, "PBEsol": -3.7, "RPBE": -2.8, "spread": 2.5}, "perfect crystal": {"r²SCAN": 4.5, "PBEsol": 6.5, "RPBE": 6.6, "spread": 2.1}}}}, "structures": {"of": "O as an interstitial, at the interface, relaxed in r²SCAN", "cell_A": [[11.2757, 0.0, 0.0], [-5.6379, 9.765, 0.0], [0.0, 0.0, 22.6216]], "interface_at_z_A": 11.31, "symbols": "Si Si Si Si Si Si Si Si Si Co Co Co Co Co Co Co Co Co Si Si Si Si Si Si Si Si Si Si Si Si Si Si Si Si Si Si Si Si Si Si C C C C C C C C C C C C C Si Si Si Si Si Si Si Si Si Co Co Co Co Co Co Co Co Co Si Si Si Si Si Si Si Si Si Si Si Si Si Si Si Si Si Si Co Co Co Co Co Co Co Co Co Si Si Si Si Si Si Si Si Si Si Si Si Si Si Si Si Si Si Co Co Co Co Co Co Co Co Co Si Si Si Si Si Si Si Si Si Si Si Si Si Si Si Si Si Si Si Si Si Si C C C C C C C C C C C C C Si Si Si Si Si Si Si Si Si Si Si Si Si C C C C C C C C C C C C C Si Si Si Si Si Si Si Si Si Si Si Si Si C C C C C C C C C C C C C O", "lowest_form_A": [[0.0, 0.0, 22.28], [-1.45, 3.33, 22.35], [-3.43, 6.1, 22.3], [-2.02, 9.36, 22.35], [2.08, 3.74, 22.3], [0.0, 6.51, 22.53], [1.36, 9.69, 22.3], [5.64, 3.26, 22.18], [3.49, 6.84, 22.35], [3.52, 9.18, 0.22], [7.62, 2.18, 0.18], [5.58, 5.51, 0.18], [-4.07, 8.22, 0.22], [0.56, 2.13, 0.22], [-1.73, 5.23, 0.85], [-0.24, 8.65, 0.85], [3.72, 2.08, 0.18], [1.98, 5.65, 0.85], [9.61, 1.35, 1.14], [7.44, 4.28, 1.16], [5.31, 7.64, 1.14], [2.0, 0.78, 1.14], [0.26, 4.25, 1.18], [-2.08, 7.42, 1.18], [5.62, 1.18, 1.16], [3.86, 4.31, 1.16], [1.83, 7.86, 1.18], [9.04, 2.17, 20.0], [0.0, 0.0, 19.83], [0.77, 2.98, 19.95], [-3.44, 7.62, 19.95], [3.0, 0.85, 20.0], [3.9, 3.78, 19.94], [-1.33, 5.28, 19.96], [-0.4, 8.28, 19.96], [6.06, 1.49, 19.94], [6.96, 4.5, 19.94], [1.74, 5.97, 19.96], [2.68, 8.94, 19.95], [4.88, 6.74, 20.0], [-0.99, 3.49, 20.52], [1.18, 1.27, 20.56], [2.13, 4.2, 20.49], [-2.11, 8.88, 20.52], [4.35, 2.07, 20.63], [5.26, 4.96, 20.63], [0.0, 6.51, 20.6], [0.94, 9.51, 20.49], [7.31, 2.73, 20.63], [-3.06, 5.83, 20.49], [3.12, 7.15, 20.52], [9.59, 0.39, 20.56], [6.15, 8.11, 20.56], [-3.9, 8.54, 2.62], [0.11, 2.12, 2.62], [-2.02, 5.41, 2.98], [-0.03, 8.64, 3.0], [3.71, 2.12, 2.6], [1.79, 5.34, 2.99], [3.67, 8.8, 2.63], [7.5, 2.15, 2.6], [5.58, 5.43, 2.6], [5.46, 7.58, 3.4], [9.41, 1.16, 3.39], [7.38, 4.3, 3.43], [-1.96, 7.59, 3.48], [1.88, 0.95, 3.39], [-0.12, 4.27, 3.44], [1.87, 7.55, 3.44], [5.61, 1.08, 3.41], [3.71, 4.28, 3.41], [-0.06, -0.03, 4.22], [9.27, 3.24, 4.29], [7.36, 6.49, 4.24], [3.72, -0.01, 4.28], [1.83, 3.14, 4.23], [-0.07, 6.46, 4.31], [7.52, 0.02, 4.23], [5.55, 3.2, 4.23], [3.7, 6.44, 4.3], [-1.97, 7.53, 5.78], [1.78, 1.02, 5.74], [-0.08, 4.29, 5.76], [1.79, 7.56, 5.76], [5.53, 1.04, 5.74], [3.67, 4.31, 5.75], [5.53, 7.55, 5.73], [9.31, 1.06, 5.73], [7.42, 4.28, 5.74], [-3.84, 6.43, 6.52], [-0.12, -0.05, 6.52], [-1.97, 3.22, 6.54], [-0.08, 6.46, 6.58], [-1.98, 9.69, 6.55], [1.8, 3.22, 6.51], [3.65, 6.48, 6.57], [1.77, 9.72, 6.52], [5.54, 3.21, 6.49], [-3.89, 8.61, 7.26], [-0.09, 2.12, 7.29], [-1.95, 5.36, 7.36], [-0.12, 8.62, 7.37], [3.67, 2.11, 7.24], [1.79, 5.38, 7.37], [3.62, 8.65, 7.34], [7.42, 2.13, 7.21], [5.53, 5.36, 7.22], [-0.1, 6.45, 8.84], [-2.05, 9.56, 8.8], [1.8, 3.26, 8.8], [3.6, 6.53, 8.84], [7.32, -0.04, 8.8], [5.45, 3.17, 8.77], [7.48, 6.32, 8.8], [-0.22, -0.09, 8.76], [-1.94, 3.22, 8.81], [-1.84, 5.3, 9.8], [-3.99, 8.45, 9.52], [-0.03, 2.12, 9.58], [1.8, 5.48, 9.78], [-0.23, 8.57, 9.83], [3.62, 2.0, 9.47], [5.5, 5.37, 9.44], [3.5, 8.78, 9.8], [7.38, 2.15, 9.43], [-2.13, 7.46, 10.26], [1.25, 0.6, 10.5], [0.04, 4.21, 10.26], [1.71, 7.62, 10.21], [5.57, 1.06, 10.15], [3.67, 4.23, 10.18], [5.33, 7.49, 10.21], [9.26, 1.23, 10.23], [7.38, 4.3, 10.16], [-3.37, 7.58, 12.44], [-1.34, 5.28, 12.29], [-0.35, 8.32, 12.26], [0.82, 3.04, 12.5], [1.76, 5.97, 12.29], [2.75, 8.97, 12.32], [3.07, 0.87, 12.65], [3.93, 3.8, 12.48], [4.88, 6.8, 12.46], [0.13, 0.04, 12.54], [6.1, 1.49, 12.46], [6.99, 4.51, 12.47], [9.14, 2.19, 12.46], [-2.09, 8.85, 13.04], [0.02, 6.52, 12.93], [0.98, 9.51, 12.99], [2.17, 4.26, 13.06], [3.1, 7.22, 13.0], [9.63, 0.47, 13.08], [4.39, 2.06, 13.12], [5.26, 5.03, 13.07], [6.18, 8.04, 13.1], [1.33, 1.34, 13.21], [7.41, 2.74, 13.06], [-3.01, 5.8, 13.05], [-0.91, 3.52, 13.06], [-3.0, 5.78, 14.94], [-0.87, 3.52, 14.94], [0.02, 6.52, 14.85], [1.32, 1.3, 15.05], [2.18, 4.28, 14.96], [3.07, 7.25, 14.9], [-2.11, 8.79, 14.94], [4.38, 2.04, 15.0], [5.25, 5.03, 14.97], [6.14, 8.03, 14.98], [0.92, 9.51, 14.9], [7.41, 2.75, 14.96], [9.58, 0.48, 14.96], [-1.69, 7.03, 15.53], [0.44, 4.78, 15.53], [1.33, 7.75, 15.51], [2.64, 2.54, 15.61], [3.5, 5.52, 15.56], [4.38, 8.49, 15.55], [4.82, 0.27, 15.56], [5.68, 3.28, 15.58], [6.56, 6.27, 15.58], [-3.85, 9.3, 15.57], [7.84, 0.99, 15.56], [8.69, 4.01, 15.57], [-0.44, 1.78, 15.58], [8.69, 4.0, 17.47], [-0.45, 1.77, 17.45], [0.43, 4.77, 17.43], [-3.86, 9.29, 17.44], [2.61, 2.54, 17.48], [3.5, 5.53, 17.46], [-1.7, 7.03, 17.43], [4.78, 0.26, 17.46], [5.66, 3.27, 17.46], [6.56, 6.27, 17.46], [1.32, 7.75, 17.42], [7.82, 0.97, 17.45], [4.37, 8.49, 17.43], [-1.29, 5.27, 18.07], [0.84, 3.02, 18.06], [1.74, 6.01, 18.06], [3.04, 0.8, 18.09], [3.93, 3.78, 18.07], [4.84, 6.76, 18.09], [-0.4, 8.27, 18.06], [6.08, 1.51, 18.06], [6.97, 4.5, 18.07], [-3.42, 7.55, 18.06], [2.64, 8.98, 18.05], [9.09, 2.22, 18.09], [0.02, 0.0, 17.98], [2.75, 1.19, 11.05]], "top_of_the_easiest_route_A": [[0.0, 0.0, 22.28], [-1.45, 3.33, 22.35], [-3.43, 6.1, 22.3], [-2.02, 9.36, 22.35], [2.08, 3.74, 22.3], [0.0, 6.51, 22.53], [1.36, 9.69, 22.3], [5.64, 3.26, 22.18], [3.49, 6.84, 22.35], [3.52, 9.18, 0.22], [7.62, 2.18, 0.18], [5.58, 5.51, 0.18], [-4.07, 8.22, 0.22], [0.56, 2.13, 0.22], [-1.73, 5.23, 0.85], [-0.24, 8.65, 0.85], [3.72, 2.08, 0.18], [1.98, 5.65, 0.85], [9.61, 1.35, 1.14], [7.44, 4.28, 1.16], [5.31, 7.64, 1.14], [2.0, 0.78, 1.14], [0.26, 4.25, 1.18], [-2.08, 7.42, 1.18], [5.62, 1.18, 1.16], [3.86, 4.31, 1.16], [1.83, 7.86, 1.18], [9.04, 2.17, 20.0], [0.0, 0.0, 19.83], [0.77, 2.98, 19.95], [-3.44, 7.62, 19.95], [3.0, 0.85, 20.0], [3.9, 3.78, 19.94], [-1.33, 5.28, 19.96], [-0.4, 8.28, 19.96], [6.06, 1.49, 19.94], [6.96, 4.5, 19.94], [1.74, 5.97, 19.96], [2.68, 8.94, 19.95], [4.88, 6.74, 20.0], [-0.99, 3.49, 20.52], [1.18, 1.27, 20.56], [2.13, 4.2, 20.49], [-2.11, 8.88, 20.52], [4.35, 2.07, 20.63], [5.26, 4.96, 20.63], [0.0, 6.51, 20.6], [0.94, 9.51, 20.49], [7.31, 2.73, 20.63], [-3.06, 5.83, 20.49], [3.12, 7.15, 20.52], [9.59, 0.39, 20.56], [6.15, 8.11, 20.56], [-3.96, 8.51, 2.61], [0.07, 2.09, 2.62], [-2.14, 5.33, 2.97], [-0.16, 8.6, 3.0], [3.65, 2.1, 2.6], [1.69, 5.29, 2.98], [3.61, 8.78, 2.62], [7.44, 2.12, 2.6], [5.51, 5.41, 2.6], [5.38, 7.55, 3.37], [9.35, 1.13, 3.4], [7.25, 4.24, 3.46], [-2.07, 7.52, 3.48], [1.82, 0.91, 3.39], [-0.22, 4.22, 3.45], [1.77, 7.52, 3.39], [5.54, 1.03, 3.41], [3.62, 4.26, 3.41], [-0.13, -0.07, 4.22], [9.15, 3.19, 4.29], [7.24, 6.45, 4.21], [3.63, -0.08, 4.3], [1.75, 3.08, 4.24], [-0.17, 6.41, 4.26], [7.43, -0.03, 4.23], [5.42, 3.14, 4.29], [3.61, 6.42, 4.25], [-2.13, 7.48, 5.76], [1.67, 0.91, 5.74], [-0.23, 4.2, 5.77], [1.67, 7.52, 5.71], [5.4, 0.96, 5.75], [3.52, 4.24, 5.73], [5.39, 7.51, 5.69], [9.18, 0.99, 5.73], [7.21, 4.19, 5.76], [-4.04, 6.39, 6.46], [-0.26, -0.13, 6.53], [-2.16, 3.15, 6.56], [-0.2, 6.41, 6.48], [-2.1, 9.6, 6.58], [1.66, 3.09, 6.52], [3.52, 6.44, 6.52], [1.64, 9.65, 6.52], [5.32, 3.09, 6.59], [-4.03, 8.53, 7.29], [-0.25, 2.03, 7.24], [-2.12, 5.35, 7.1], [-0.23, 8.54, 7.35], [3.46, 1.95, 7.39], [1.66, 5.29, 7.19], [3.48, 8.59, 7.36], [7.22, 2.03, 7.3], [5.36, 5.3, 7.18], [-0.25, 6.37, 8.74], [-2.19, 9.46, 8.84], [1.62, 2.96, 8.84], [3.42, 6.5, 8.78], [7.16, -0.17, 8.83], [5.2, 2.98, 8.87], [7.14, 6.3, 8.74], [-0.36, -0.22, 8.81], [-2.3, 3.02, 8.82], [-2.19, 5.24, 9.31], [-4.11, 8.39, 9.58], [-0.35, 1.97, 9.49], [1.69, 5.21, 9.4], [-0.3, 8.41, 9.84], [3.26, 1.7, 9.88], [5.22, 5.22, 9.39], [3.33, 8.66, 9.83], [7.07, 1.98, 9.59], [-2.24, 7.3, 10.15], [1.28, 0.72, 10.33], [-0.31, 4.16, 9.74], [1.61, 7.29, 10.28], [5.29, 0.85, 10.24], [3.48, 3.99, 10.2], [5.21, 7.35, 10.19], [9.02, 1.11, 10.3], [7.16, 4.23, 10.1], [-3.3, 7.6, 12.38], [-1.09, 5.22, 12.56], [-0.32, 8.34, 12.25], [0.87, 3.16, 12.66], [1.83, 6.14, 12.44], [2.82, 9.01, 12.3], [3.16, 0.96, 12.31], [3.99, 3.86, 12.48], [4.94, 6.84, 12.47], [0.21, 0.1, 12.47], [6.2, 1.53, 12.43], [7.08, 4.52, 12.44], [9.21, 2.18, 12.51], [-2.04, 8.91, 12.96], [0.08, 6.59, 13.06], [1.04, 9.53, 12.97], [2.23, 4.36, 13.08], [3.2, 7.3, 13.07], [9.72, 0.48, 13.1], [4.46, 2.11, 13.07], [5.34, 5.07, 13.06], [6.26, 8.09, 13.06], [1.43, 1.41, 13.1], [7.48, 2.77, 13.07], [-2.88, 5.79, 13.0], [-0.86, 3.47, 13.24], [-2.93, 5.8, 14.94], [-0.83, 3.51, 15.07], [0.07, 6.57, 14.94], [1.4, 1.33, 14.98], [2.24, 4.33, 14.99], [3.14, 7.3, 14.94], [-2.07, 8.84, 14.87], [4.42, 2.06, 14.95], [5.3, 5.05, 14.96], [6.19, 8.06, 14.95], [0.97, 9.53, 14.89], [7.45, 2.77, 14.97], [9.65, 0.5, 14.97], [-1.66, 7.08, 15.53], [0.48, 4.8, 15.58], [1.39, 7.79, 15.55], [2.68, 2.58, 15.59], [3.56, 5.55, 15.58], [4.44, 8.52, 15.56], [4.86, 0.3, 15.53], [5.72, 3.3, 15.57], [6.61, 6.3, 15.56], [-3.8, 9.33, 15.54], [7.89, 1.01, 15.55], [8.72, 4.04, 15.61], [-0.36, 1.77, 15.6], [8.71, 4.01, 17.49], [-0.4, 1.76, 17.46], [0.46, 4.79, 17.46], [-3.83, 9.31, 17.42], [2.64, 2.56, 17.47], [3.54, 5.54, 17.47], [-1.68, 7.05, 17.43], [4.81, 0.28, 17.44], [5.69, 3.28, 17.45], [6.59, 6.29, 17.45], [1.36, 7.78, 17.44], [7.85, 0.98, 17.45], [4.41, 8.51, 17.44], [-1.27, 5.29, 18.07], [0.87, 3.03, 18.06], [1.77, 6.02, 18.07], [3.07, 0.82, 18.08], [3.95, 3.79, 18.07], [4.87, 6.77, 18.09], [-0.38, 8.28, 18.06], [6.1, 1.52, 18.06], [6.98, 4.52, 18.07], [-3.4, 7.57, 18.05], [2.67, 8.99, 18.05], [9.12, 2.23, 18.09], [0.05, 0.01, 17.99], [-0.0, 4.54, 11.33]]}, "notes_on_the_results": {"doubts": ["For O as an interstitial, at the interface: at its highest point in either direction the two sides have sheared by 0.5 Å, which one defect couldn't do to a wide interface, so that barrier may depend on the cell's width.", "For O as an interstitial, at the interface: its lowest form also has Si of the clean cell over 0.7 Å from any site, as when the guest pushes an atom aside or takes its place, or the other material flexes. Its routes don't pass that form, so its barriers assume equilibrium between the forms, and leaving it may take more."]}, "run_times": ["search for forms and paths on the learned potential PET-MAD, 2 runs (97 to 213 atoms): 44 to 14,842 s each on 16 vCPUs (AMD EPYC, Intel Xeon).", "r²SCAN relaxations of forms, paths and saddles in the DFT code, 49 runs (97 to 213 atoms): 305 to 6,541 s each on 8 vCPUs (AMD EPYC, AMD EPYC 9755, Intel Xeon).", "search for forms and paths on the learned potential PET-MAD, 19 runs (97 to 213 atoms): 4 to 5,002 s each on 8 vCPUs (AMD EPYC, Intel Xeon).", "r²SCAN single point, with a search for lower electronic states, in the DFT code, 10 runs (213 atoms): 43 to 70 s each on one H100.", "PBEsol stresses of the perfect crystal, for its lattice, in the DFT code (3 atoms): 6 s on 16 vCPUs (AMD EPYC).", "PBEsol single point, with a search for lower electronic states, in the DFT code, 3 runs (212 to 213 atoms): 27 to 31 s each on one H100.", "RPBE stresses of the perfect crystal, for its lattice, in the DFT code (3 atoms): 6 s on 16 vCPUs (AMD EPYC).", "RPBE single point, with a search for lower electronic states, in the DFT code, 3 runs (212 to 213 atoms): 23 to 29 s each on one H100.", "r²SCAN single point, with a search for lower electronic states, in the DFT code (212 atoms): 1,012 s on 16 vCPUs (AMD EPYC).", "r²SCAN relaxations of forms, paths and saddles in the DFT code (97 atoms): 1,607 s on 32 vCPUs (Intel Xeon).", "r²SCAN single point, with a search for lower electronic states, in the DFT code, 3 runs (96 to 97 atoms): 495 to 1,584 s each on 8 vCPUs (AMD EPYC, Intel Xeon).", "PBEsol single point, with a search for lower electronic states, in the DFT code, 3 runs (96 to 97 atoms): 276 to 330 s each on 8 vCPUs (AMD EPYC, Intel Xeon).", "RPBE single point, with a search for lower electronic states, in the DFT code, 3 runs (96 to 97 atoms): 205 to 306 s each on 8 vCPUs (AMD EPYC, Intel Xeon)."]}